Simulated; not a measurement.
{"series": "Adsorption of the hydrides of C, N, O and F on bare monoclinic HfO₂(001), beyond DFT", "what_changes": "the element", "about": "These values are gathered from the members' own records, and the series may have further members that aren't given here. A pair of members is compared in the methods that have both. The methods disagree on it if two put it in opposite orders, each by more than any stated margin, and it's otherwise too close to tell if one is within that margin. Signs are counted likewise. A percentage is null where the mean size is within the margin. Agreement between methods doesn't show that they're right.", "quantities": [{"quantity": "adsorption energy, in eV", "methods_and_checks": ["Plane-wave PAW DFT, with one adsorbate in a periodic slab's cell. A learned potential proposed the poses, r²SCAN+rVV10 relaxed the best, and the other functionals took its lowest structure, which they relaxed again on metals and left as it was elsewhere, so another form may be lower in them. Each value is for the lowest structure found in which the adsorbate stays whole, counted from the clean slab and the free adsorbate, and is negative for binding. A member that reacted in every start, or in effect in its lowest structure, is missing. Reactions weren't searched for and no barrier was calculated, so a member with no remark on a lower product may be only metastable too. Members can also differ in their cell, as each one's coverage shows, and unlike surfaces in their slab's thickness and in how fully they're ended. The methods beyond DFT are single points on r²SCAN+rVV10's structures. The RPA takes the whole slab and PBEsol's orbitals, and rSE adds renormalised single excitations. A CCSD(T)-corrected value is RPA+rSE's on the slab, or failing that r²SCAN+rVV10's, plus CCSD(T)'s difference from it on a capped cluster."], "members": [{"member": "NH3", "note": "0.9 per nm²; N bonded to the surface's Hf at 2.35 Å, hydrogen-bonded; counted from a metastable form of the clean slab; in RPA+rSE its class is unchecked against measurements", "RPA+rSE": -1.64, "RPA": -1.52, "r²SCAN+rVV10": -1.64, "rev-vdW-DF2": -1.45, "RPBE-D3": -1.32, "HSE06-D3": -1.58, "ωB97M-V": -1.63}, {"member": "H2O", "note": "0.9 per nm²; O bonded to the surface's Hf at 2.30 Å, hydrogen-bonded; counted from a metastable form of the clean slab; the search also met a lower product of a reaction, at -2.58 eV in r²SCAN+rVV10; in RPA+rSE its class is unchecked against measurements", "RPA+rSE": -1.62, "RPA": -1.45, "r²SCAN+rVV10": -1.64, "rev-vdW-DF2": -1.41, "RPBE-D3": -1.13, "HSE06-D3": -1.51, "ωB97M-V": -1.61}], "agreement": {"margin": 0.05, "all methods": {"on_each_member's_sign": {"agree": 2, "disagree": 0}, "on_each_pair's_order": {"agree": 0, "disagree": 0, "too_close_to_tell": 1}}, "RPA against RPA+rSE": {"on_each_member's_sign": {"agree": 2, "disagree": 0}, "on_each_pair's_order": {"agree": 0, "disagree": 0, "too_close_to_tell": 1}, "mean_difference": 0.145, "mean_absolute_difference_as_percent_of_the_mean_size": 8.9, "mean_absolute_difference_in_changes_between_members_as_percent_of_their_mean_size": null}, "r²SCAN+rVV10 against RPA+rSE": {"on_each_member's_sign": {"agree": 2, "disagree": 0}, "on_each_pair's_order": {"agree": 0, "disagree": 0, "too_close_to_tell": 1}, "mean_difference": -0.01, "mean_absolute_difference_as_percent_of_the_mean_size": 0.6, "mean_absolute_difference_in_changes_between_members_as_percent_of_their_mean_size": null}, "rev-vdW-DF2 against RPA+rSE": {"on_each_member's_sign": {"agree": 2, "disagree": 0}, "on_each_pair's_order": {"agree": 0, "disagree": 0, "too_close_to_tell": 1}, "mean_difference": 0.2, "mean_absolute_difference_as_percent_of_the_mean_size": 12.3, "mean_absolute_difference_in_changes_between_members_as_percent_of_their_mean_size": null}, "RPBE-D3 against RPA+rSE": {"on_each_member's_sign": {"agree": 2, "disagree": 0}, "on_each_pair's_order": {"agree": 0, "disagree": 0, "too_close_to_tell": 1}, "mean_difference": 0.405, "mean_absolute_difference_as_percent_of_the_mean_size": 24.8, "mean_absolute_difference_in_changes_between_members_as_percent_of_their_mean_size": null}, "HSE06-D3 against RPA+rSE": {"on_each_member's_sign": {"agree": 2, "disagree": 0}, "on_each_pair's_order": {"agree": 0, "disagree": 0, "too_close_to_tell": 1}, "mean_difference": 0.085, "mean_absolute_difference_as_percent_of_the_mean_size": 5.2, "mean_absolute_difference_in_changes_between_members_as_percent_of_their_mean_size": null}, "ωB97M-V against RPA+rSE": {"on_each_member's_sign": {"agree": 2, "disagree": 0}, "on_each_pair's_order": {"agree": 0, "disagree": 0, "too_close_to_tell": 1}, "mean_difference": 0.01, "mean_absolute_difference_as_percent_of_the_mean_size": 0.6, "mean_absolute_difference_in_changes_between_members_as_percent_of_their_mean_size": null}}}]}